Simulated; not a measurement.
{"formula": "Mn2AuSe4", "space_group": "Fd-3m", "property": "band gap", "method": {"name": "HSE06, without phonons or spin–orbit coupling", "program": "dft", "known_error": "In our tests HSE06 and r²SCAN disagreed on which magnets are half-metals, as on Co₂MnSi and Co₂FeSi, and we have no test of one spin's gap against measurement."}, "notes": ["HSE06 exaggerates a metal's splitting of the spins, and can make a half-metal of one that really has no such gap, or no moments.", "The calculation keeps the crystal's symmetry, so it could miss a gap that needs orbitals or charges to order, or atoms to pair.", "The remaining notes are on the crystal's structure and ground state.", "Without a U, r²SCAN can turn an insulating sulfide or selenide with moments into a metal, as r²SCAN did GaV₄S₈ in our tests, though most such metals had no gap in HSE06 either.", "r²SCAN can give a metal moments that are too large, or that the real one lacks, and can choose the wrong order."], "caution": "The crystal's structure or ground state is in some doubt; see the notes after the results.", "values": {"band_gap_eV": 0.0, "gap_of_one_spin_eV": 1.07}, "structure": {"origin_choice": 2, "cell": {"a": 10.72}, "sites": [["Au", "8a", 0.125, 0.125, 0.125], ["Mn", "16d", 0.5, 0.5, 0.5], ["Se", "32e", 0.2619, 0.2619, 0.2619]], "relaxed_in": "r²SCAN", "starting_structure": "a guess, made by putting other elements into a structure that a learned potential had relaxed, and scaling its cell"}, "ground_state": {"method": "r²SCAN", "program": "dft", "energy_above_hull_meV_per_atom": 42, "band_gap_eV": 0.0, "band_gap_with_spin_orbit_eV": 0.0, "magnetic_order": "ferromagnetic"}, "notes_on_the_results": {"notes": ["It is a half-metal in HSE06: the minority spin has a gap of 1.07 eV, with the Fermi level about 0.2 eV above the gap's lower edge.", "In r²SCAN it isn't a half-metal.", "The remaining notes are on the crystal's structure and ground state.", "The Mn ions lie on a symmetry axis and, by a rough count from the net moment, may have their d level partly filled, and no run started from a Jahn–Teller distortion that alternates from ion to ion. So r²SCAN could have missed a gap that needs such a distortion, or an order of the orbitals or charges."]}, "run_times": {"this_property": ["HSE06 single point with band energies (14 atoms, 4×4×4 k-mesh, bands at 2 k-points, spin-polarised): 2.2 min on 16 vCPUs (Intel Xeon).", "HSE06 single point with band energies (14 atoms, 4×4×4 k-mesh, bands at 2 k-points, spin-polarised): 39 s on 32 vCPUs (AMD EPYC).", "PBEsol+U single point, 2 runs (14 atoms, 2×2×2 k-mesh, spin-polarised): 7 to 8 s each on 4 vCPUs (Intel Xeon).", "PBEsol+U search for the lowest filling of the orbitals (14 atoms, 2×2×2 k-mesh, spin-polarised, light settings): 20 s on 4 vCPUs (Intel Xeon).", "Together these used 59 vCPU-minutes."]}}